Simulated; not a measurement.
{"formula": "Pd5AuSi", "space_group": "P4/mmm", "property": "Bader charges", "method": {"name": "r²SCAN, with Bader's analysis of the density", "program": "our DFT code", "known_error": "In our tests on over 100 crystals, our DFT code's and VASP's mean charges of an element differed by 0.01 e in the median, and by about 0.3 e at most, in perchlorates, where our DFT code's match a calculation with all the electrons."}, "notes": ["Sites are numbered by element in the order of the structure's list, and are given only where an element's atoms differ by 0.05 e or more.", "A Bader charge is not an oxidation state: in a salt it's usually smaller, and in an alloy it also counts how the atoms share the space.", "Our own script averages the atoms' charges, and gives any maximum of the density on a bond between two like atoms of a non-metal or metalloid to those atoms.", "Electrons between the atoms, as in an electride, count as an atom's unless the density has a maximum there.", "The values leave out spin–orbit coupling."], "structure": {"cell": {"a": 3.941, "c": 6.947}, "sites": [["Pd", "1a", 0, 0, 0], ["Pd", "4i", 0, 0.5, 0.2975], ["Au", "1c", 0.5, 0.5, 0], ["Si", "1b", 0, 0, 0.5]], "relaxed_in": "r²SCAN", "starting_structure": "a guess, made by putting other elements into another crystal's structure, and relaxing or resizing it with learned potentials"}, "values": {"mean_charges_e": {"Pd": -0.19, "Au": -0.19, "Si": 1.13}, "charges_of_unlike_sites_e": {"Pd1": -0.03, "Pd2": -0.23}, "mean_basin_volumes_Å3": {"Pd": 16.2, "Au": 17.8, "Si": 9.3}}, "ground_state": {"method": "r²SCAN", "program": "our DFT code", "energy_above_hull_meV_per_atom": 0, "magnetic_order": "none"}, "run_times": {"this_property": ["Our DFT code, r²SCAN single point with Bader charges (7 atoms, 810 k-points): 15 s on 4 vCPUs (AMD EPYC)."]}}